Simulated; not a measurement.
{"reaction": "Si(OCH3)4 + NH2 → Si(OCH2)(OCH3)3 + NH3", "what": "Abstraction in the gas: NH2 takes H from C.", "about": "One reaction of two uncharged molecules in the gas. The first is a precursor for atomic layer or chemical vapour deposition, a fragment of one or the product of its earlier exchanges, and the other a co-reactant, etchant, by-product or radical that it may meet. Such reactions run where doses overlap, and are only analogues of those on a surface. The reaction was listed by rule, so the same pair may react faster in another way, and its molecules may never have been made. Each is taken as a monomer, though some, such as BH3 and many of Al's, dimerise. Formulas show which atoms are joined, and no multiple bonds.", "method": {"program": "PySCF 2.15.1, in Gaussian basis sets with density fitting. Elements beyond Kr have scalar-relativistic core potentials, and lighter ones no relativity.", "search": "The learned potential OrbMol-v2 searched each molecule's shapes, conformers and spins. It sought the path from random guesses with the bonds half made, and by drawing the free molecules together, and followed each saddle down on both sides. Isomers of one complex are taken to interconvert freely.", "structures": "The lowest few forms of each molecule and the lowest path's saddles were relaxed in ωB97X-D3(BJ), in def2-TZVP with def2-SVP on C and H. So were that path's intermediates, and the reactants' complex and the deepest one where the potential binds them by over 34 kJ/mol, in one whole spin. That functional also gave the harmonic vibrations (by finite differences), the dipoles, the Mayer bond orders and the Hirshfeld charges, whose free atoms are spherical, spin-restricted Hartree–Fock ones.", "energies": "Single points on those structures in def2-TZVPD, with no counterpoise correction. ωB97M-V is the main method, and each molecule has the spin that is lowest in it. Open shells are unrestricted, and so is a singlet saddle, pair's complex or molecule with a partly filled d shell, where ωB97X-D3(BJ) finds that lower. Those states were tested for stability only in that functional, from which the others start. The d⁰ molecules of Cr, Ru and Os were tested too, unless a doubt says otherwise, but are taken as open shells only where all four functionals prefer that by 8 kJ/mol or more, since exact exchange favours it. Other singlet molecules are restricted and untested. r²SCAN has no exact exchange, and usually puts barriers too low. Spin–orbit coupling is left out, but for the levels of free O, OH and halogen atoms, which are from separate first-order PBE0 runs in our DFT code.", "thermal_terms": "Ideal gases at 1 bar, of rigid rotors with unscaled harmonic vibrations, each in one conformer. The entropy of modes under about 100 cm⁻¹ is damped by Grimme's formula. All the methods share these terms.", "rates": "Transition-state theory from the free reactants over each saddle, with Eckart's tunnelling. That is in series with their meeting, as hard spheres 5 Å across, and with the products' parting, by detailed balance with such a meeting (or for a single product, with its falling apart at kT/h). They're forward rates, in the limit of high pressure, with any complex in a steady state. An error of 10 kJ/mol changes one eightfold at 300 °C. The shared entropies' error can be tenfold too, and isn't in the spread."}, "known_errors": ["Against measurements on small molecules, ωB97M-V missed three of our five marks. Its reaction enthalpies are off by 7 kJ/mol on average (8%) in 27 cases with no transition metal, which passed, and by 20 (24%) in 14 with one, which missed. Its 16 rates of abstraction are off threefold on average, which passed. Its 12 other rates are off twentyfold, and their changes between like cases by 106%, which missed. The worst are its only two of transition metals: Ti(NMe2)4 with NH3 is ten million times too slow, for no known reason, and Fe(CO)4 with H2, which changes spin, 20,000 times too fast. Its 20 activation energies are off by 7 kJ/mol (42%), which missed. In that order CCSD(T), which lacks that Ti case, is off by 6%, 16%, elevenfold, eightfold and 21%. Four more cases have no calculated rate. Nearly all the rates are of silanes and germanes, and none is of Mo, W, Ru, Rh or Ir, nor of an exchange between centres, a silylation, an addition to an oxo or a transfer of O.", "In 47 random cases with a rate, most of them small, a separate search from other random starts gave one over ten times higher in 1 (2%), by 300,000 times, and over ten times lower in 2.", "DFT refines only the potential's lowest saddle for a stage, unless that fails. "], "molecules": {"Si(OCH3)4": {"spin": "singlet", "reacting_bonds": ["C–H 1.10 Å, order 0.97"], "charges_e": ["C -0.02"], "dipole_D": 0.01, "symmetry_number": 2}, "NH2": {"spin": "doublet", "dipole_D": 1.95, "symmetry_number": 2}, "Si(OCH2)(OCH3)3": {"spin": "doublet", "dipole_D": 0.92, "symmetry_number": 1}, "NH3": {"spin": "singlet", "reacting_bonds": ["N–H 1.01 Å, order 1.00"], "charges_e": ["N -0.33"], "dipole_D": 1.7, "symmetry_number": 3}}, "reaction_enthalpy_at_298_K_kJ_mol": {"ωB97M-V": -43.0, "PW6B95-D3(BJ)": -43.9, "PBE0-D3(BJ)": -44.5, "r²SCAN-D4": -44.4, "range": "1.5 kJ/mol, 3% of their mean size", "signs": "agree"}, "of_which_zero_point_kJ_mol": 2.3, "reaction_entropy_at_298_K_J_mol_K": 13.5, "ωB97M-V_reaction_free_energy_at_1_bar_kJ_mol": {"100 °C": -48.3, "200 °C": -50.1, "300 °C": -52.1, "400 °C": -54.1}, "paths": [{"whole_spin": "doublet", "tries": 224, "path": "The lowest found. A lower one may exist.", "stages": [{"saddle_between": "the reactants' complex and the products' complex, by descents on the potential, whose saddle is like this one", "imaginary_mode_cm-1": "1804i", "enthalpy_over_the_free_reactants_at_298_K_kJ_mol": {"ωB97M-V": 23.0, "PW6B95-D3(BJ)": 14.0, "PBE0-D3(BJ)": 6.5, "r²SCAN-D4": -0.5, "range": "23.5 kJ/mol, 214% of their mean size", "signs": "too near zero to tell"}, "of_which_zero_point_kJ_mol": -0.6, "entropy_at_298_K_J_mol_K": -143.4, "parting": ["C–H 1.29 Å, order 0.62"], "forming": ["N–H 1.32 Å, order 0.48"], "charge_on_the_first_reactants_atoms_e": 0.09, "spin_on_them": 0.46, "structure_Å": "C 0.00 0.00 0.00; H 0.05 0.47 1.00; H 1.02 -0.21 -0.35; H -0.48 0.71 -0.70; O -0.71 -1.23 0.05; Si -2.27 -1.32 0.51; O -3.31 -0.63 -0.53; C -3.56 -1.17 -1.82; H -2.64 -1.19 -2.43; H -4.30 -0.52 -2.32; H -3.97 -2.19 -1.76; O -2.41 -0.54 1.94; C -3.65 -0.40 2.61; H -4.42 0.01 1.94; H -3.51 0.29 3.45; H -3.99 -1.37 3.00; O -2.65 -2.91 0.60; C -1.86 -3.85 1.25; H -2.33 -4.84 1.21; H -0.81 -3.85 0.91; H -1.84 -3.57 2.51; N -1.73 -3.10 3.74; H -1.48 -2.14 3.50; H -0.83 -3.53 4.00"}]}], "rates": {"°C": [100, 200, 300, 400], "log10_rate_constant_cm3_per_molecule_and_s": {"ωB97M-V": [-16.2, -15.7, -15.2, -14.8], "PW6B95-D3(BJ)": [-15.1, -14.7, -14.4, -14.2], "PBE0-D3(BJ)": [-14.2, -14.0, -13.8, -13.6], "r²SCAN-D4": [-13.5, -13.4, -13.3, -13.2], "range": [2.7, 2.3, 1.9, 1.6]}, "ωB97M-V_log10_chance_per_collision": [-7.0, -6.5, -6.1, -5.7], "ωB97M-V_limited_at_300_°C_by": "a saddle", "ωB97M-V_tunnelling_factor_at_the_highest_saddle": [7.9, 3.6, 2.4, 1.9]}, "run_times": ["search over shapes, conformers and spins, with the learned potential OrbMol-v2, 4 runs (3 to 21 atoms): 9 to 131 s each on 4 vCPUs (AMD EPYC).", "ωB97X-D3(BJ) relaxations and vibrations, and single points in four functionals, in PySCF, 2 runs (20 to 21 atoms): 1,217 to 2,767 s each on 8 vCPUs (AMD EPYC).", "ωB97X-D3(BJ) relaxations and vibrations, and single points in four functionals, in PySCF, 2 runs (3 to 4 atoms): 12 to 16 s each on 4 vCPUs (AMD EPYC).", "search for a reaction's path, with the learned potential OrbMol-v2, 2 runs (24 atoms): 838 to 931 s each on 16 vCPUs (AMD EPYC).", "ωB97X-D3(BJ) saddle search and vibrations, and single points in four functionals, in PySCF (24 atoms): 2,409 s on 16 vCPUs (AMD EPYC)."]}